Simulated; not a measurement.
{"material": "P-6m2 NbN(10-10) on P4₂/mnm MgTa₂O₆(100)", "family": "metals on semiconductors and insulators", "design": {"substrate": "MgTa2O6", "film": "NbN P-6m2", "fit": 1}, "method": "One abrupt interface between two stoichiometric slabs in vacuum, at 0 K, with the film strained to the substrate. Indices are on the axes of each space group's standard setting. Each crystal was relaxed beforehand in r²SCAN+rVV10 in VASP. The learned potential PET-MAD ranked its faces and endings, and with D3 chose the arrangement, and but for magnetic metals and some other magnets set the film's thinning and inner displacements and each slab's far face, which DFT holds as they are. r²SCAN+rVV10 in our DFT code (PAW, 480 eV, dipole correction) relaxed up to 6 Å on each side of the interface, and the same atoms of each slab alone, for up to three pairs of endings. The values are those of the pair with the highest work of separation less the cost of its two cuts, which is the potential's less what the bare slabs gain in DFT. Band edges are those of the unstrained bulk crystals in HSE06, plus any spin–orbit shift from r²SCAN in VASP, lined up by the atoms' potentials in each slab's middle, and followed to the interface along any field there.", "check_against_measurements": {"summary": "The barriers were compared with published measurements on 249 pairs, whatever face was measured and with a pair's two barriers related by its measured gap, and were 0.45 eV off for electrons and 0.53 for holes (root mean square), with the largest misses on wide gaps. Their differences between two substrates under one metal beat predicting none, though for electrons only narrowly without the gaps of over 5 eV, but those between two metals on one substrate didn't: they were 0.44 eV off against 0.38, though 70% of those measured at 0.2 eV or more had the right sign. The works were compared with those of 62 pairs, mostly from liquid drops on ceramics or glass and then raised by 28% (the median by which the solid metals' calculated surface energies exceed their liquids' measured surface tensions), and were 0.76 J/m² too high on average, most of all on nitrides, SiC and diamond, and their differences were worse than predicting none (1.04 against 0.54 J/m²). The dipole is unchecked. Where two metals' barriers were calculated to differ by 0.65 eV or more, the measured difference was typically a third of that, so a ranking of metals is the calculation's, and may not hold in real contacts. The 25 electron barriers that were calculated at 0.6 eV or less, with 1.5 eV or more for holes, were 0.5 eV too low on average. About a fifth of the library was added after this comparison: most of its magnets, ordered alloys and semimetals, every crystal of over 24 atoms, and those with Pr, Nd or a noble gas. Eleven electron barriers with those metals, seven of them Cr's, were then 0.77 eV off, or 0.43 without Cr on BN, which was 2.2 eV too low. Three more were stopped unfinished.", "properties": {"electron barrier": {"bar": "missed, with an error in a change of substrate of 0.63 eV, against a bar of 0.40 and 1.31 for predicting no change", "least_change_taken_as_resolved": "0.65 eV"}, "hole barrier": {"bar": "missed, with an error in a change of substrate of 0.80 eV, against a bar of 0.40 and 1.71 for predicting no change", "least_change_taken_as_resolved": "0.8 eV"}}, "failed": {"a barrier's change between two metals on one substrate": "an error of 0.44 eV, against a bar of 0.40 and 0.38 for predicting no change", "work of separation": "an error in a change of 1.04 J/m², against a bar of 0.45 and 0.54 for predicting no change"}}, "warnings": ["Nothing tests how far the two crystals would react in time, or whether this interface could be grown. Other faces, endings or oxygen contents can give very different values."], "caution": "Some of these results are doubtful; see the notes after them.", "substrate": {"formula": "MgTa2O6", "space_group": "P4_2/mnm", "lattice_lengths_A": [4.706, 4.706, 9.176], "face": "(100)", "cells_in_the_ending": 1, "outer_planes_before_relaxing": "O₃, MgTa₂ at 1.0 Å, O₃ at 1.9 Å, O₃ at 2.4 Å", "on_the_relaxed_bare_face": "each element's outermost atom lies at a depth of 0.0 Å for O, 1.0 Å for Mg and 1.1 Å for Ta", "hse06_gap_eV": 4.44, "r2scan_rvv10_gap_without_spin_orbit_coupling_eV": 3.41, "spin_orbit_coupling_included": true, "bare_ionisation_energy_eV": 9.03, "bare_electron_affinity_eV": 4.58}, "film": {"formula": "NbN", "space_group": "P-6m2", "lattice_lengths_A": [2.948, 2.948, 2.873], "face": "(10-10)", "cells_in_the_ending": 1, "outer_planes_before_relaxing": "N, Nb at 0.9 Å, N at 2.6 Å", "on_the_relaxed_bare_face": "each element's outermost atom lies at a depth of 0.0 Å for N and 0.6 Å for Nb", "note": "The lattice lengths are the unstrained crystal's, and the bare levels the strained film's.", "bare_work_function_eV": 5.52}, "fit": "10 cells of NbN(10-10) on 2 of MgTa₂O₆(100), with [1-21-9] along [001], in 86.4 Å² and 244 atoms; the film is strained by +1.8% and +0.2% in the plane and −0.4% along its normal", "values": {"electron_barrier_eV": 1.49, "hole_barrier_eV": 2.96, "work_of_separation_J_per_m2": 0.71, "shortest_distance_across_A": 2.07, "interface_dipole_eV": -0.55}, "standard_errors": {}, "definitions": {"electron_barrier_eV": "The substrate's conduction edge less the Fermi level.", "hole_barrier_eV": "The Fermi level less the substrate's valence edge.", "work_of_separation_J_per_m2": "The energy to part the interface into two relaxed slabs, with the film still strained.", "shortest_distance_across_A": "The shortest distance between an atom of the substrate and one of the film.", "interface_dipole_eV": "How far joining raises the film's levels against the substrate's, from where a common vacuum level puts them."}, "search": ["the learned potential PET-MAD, with D3's dispersion, relaxed 32 placings, and has a work of separation of 0.70 J/m² for this one", "MgTa₂O₆ ends, before relaxing and in one cell of its face, in O₃, MgTa₂ at 1.0 Å, O₃ at 1.9 Å, O₃ at 2.4 Å", "NbN ends, before relaxing and in one cell of its face, in N, Nb at 0.9 Å, N at 2.6 Å"], "other_endings": [], "bonding": "shortest distance across 2.07 Å (Nb–O, the film's atom first); contacts within 1.17 times their covalent radii and 0.7 Å of both atoms' shortest: Nb–O 5.8 per nm² at 2.07–2.40 Å, N–Mg 1.2 per nm² at 2.13 Å, N–Ta 2.3 per nm² at 2.21–2.23 Å", "structure": {"cell_A": [[0.0, 9.176, 0.0], [-9.411, 0.0, 0.0], [0.0, 0.0, 44.8]], "symbols": "O O O Mg Ta Ta O O O O O O Mg Ta Ta O O O O O O Mg Ta Ta O O O O O O Mg Ta Ta O O O O O O Mg Ta Ta O O O O O O Mg Ta Ta O O O O O O Mg Ta Ta O O O O O O Mg Ta Ta O O O O O O Mg Ta Ta O O O O O O Mg Ta Ta O O O O O O Mg Ta Ta O O O O O O Mg Ta Ta O O O O O O Mg Ta Ta O O O O O O Mg Ta Ta O O O O O O Mg Ta Ta O O O O O O Mg Ta Ta O O O Nb N Nb N Nb N Nb N Nb N Nb N Nb N Nb N Nb N Nb N Nb N Nb N Nb N Nb N Nb N Nb N Nb N Nb N Nb N Nb N Nb N Nb N Nb N Nb N Nb N Nb N Nb N Nb N Nb N Nb N Nb N Nb N Nb N Nb N Nb N Nb N Nb N Nb N Nb N Nb N Nb N Nb N Nb N Nb N Nb N Nb N Nb N Nb N Nb N Nb N", "substrate_atoms": 144, "positions_from_the_learned_potential_A": [[-1.88, 6.27, 6.9], [-1.88, 2.91, 6.9], [-1.57, 9.18, 7.04], [-2.35, 4.59, 7.88], [-2.25, 1.53, 8.01], [-2.25, 7.65, 8.01], [-3.5, 9.17, 8.62], [-3.47, 2.95, 8.86], [-3.47, 6.23, 8.87], [-1.01, 7.59, 9.42], [-1.01, 1.59, 9.42], [-0.96, 4.59, 9.45], [-4.67, 9.17, 10.29], [-4.69, 6.11, 10.33], [-4.69, 3.07, 10.33], [-3.81, 4.59, 11.22], [-3.76, 1.61, 11.26], [-3.77, 7.57, 11.26], [-1.42, 6.2, 11.73], [-1.42, 2.98, 11.73], [-1.46, 0.0, 11.78], [-2.35, 4.59, 12.68], [-2.35, 1.54, 12.68], [-2.35, 7.64, 12.68], [-3.25, 0.0, 13.58], [-3.3, 2.98, 13.63], [-3.3, 6.19, 13.63], [-0.95, 7.57, 14.08], [-0.95, 1.6, 14.08], [-0.9, 4.59, 14.14], [-4.71, 0.0, 15.03], [-4.71, 6.13, 15.03], [-4.71, 3.05, 15.03], [-3.81, 4.59, 15.93], [-3.76, 1.6, 15.98], [-3.76, 7.57, 15.98], [-1.4, 6.19, 16.43], [-1.4, 2.98, 16.43], [-1.46, 0.0, 16.49], [-2.35, 4.59, 17.39], [-2.35, 1.54, 17.39], [-2.35, 7.64, 17.39], [-3.25, 0.0, 18.28], [-3.3, 2.98, 18.34], [-3.3, 6.19, 18.34], [-0.95, 7.57, 18.79], [-0.95, 1.6, 18.79], [-0.9, 4.59, 18.84], [-4.71, 0.0, 19.74], [-4.71, 6.13, 19.74], [-4.71, 3.05, 19.74], [-3.83, 4.57, 20.67], [-3.72, 1.59, 20.63], [-3.73, 7.52, 20.73], [-1.32, 6.24, 21.2], [-1.43, 3.01, 21.16], [-1.39, 9.11, 21.24], [-2.29, 4.64, 21.99], [-2.38, 1.48, 22.07], [-2.34, 7.67, 22.17], [-3.27, 9.12, 22.9], [-3.52, 2.61, 23.17], [-3.3, 6.11, 22.97], [-1.05, 7.71, 23.86], [-0.98, 1.7, 23.41], [-1.16, 4.8, 23.66], [-5.72, 8.63, 24.93], [-4.67, 5.69, 24.2], [-4.66, 2.46, 24.73], [-3.81, 4.22, 25.09], [-4.1, 0.77, 25.33], [-4.86, 6.88, 25.61], [-6.59, 6.27, 6.9], [-6.58, 2.91, 6.9], [-6.28, 9.18, 7.04], [-7.06, 4.59, 7.88], [-6.95, 1.53, 8.01], [-6.95, 7.65, 8.01], [-8.21, 9.17, 8.62], [-8.17, 2.95, 8.86], [-8.17, 6.23, 8.87], [-5.72, 7.59, 9.42], [-5.72, 1.59, 9.42], [-5.67, 4.59, 9.45], [-9.37, 9.17, 10.29], [-9.4, 6.11, 10.33], [-9.4, 3.07, 10.33], [-8.51, 4.59, 11.22], [-8.47, 1.61, 11.26], [-8.47, 7.57, 11.26], [-6.13, 6.2, 11.73], [-6.13, 2.98, 11.73], [-6.17, 0.0, 11.78], [-7.06, 4.59, 12.68], [-7.06, 1.54, 12.68], [-7.06, 7.64, 12.68], [-7.96, 0.0, 13.58], [-8.01, 2.98, 13.63], [-8.01, 6.19, 13.63], [-5.66, 7.57, 14.08], [-5.66, 1.6, 14.08], [-5.6, 4.59, 14.14], [0.0, 0.0, 15.03], [0.0, 6.13, 15.03], [0.0, 3.05, 15.03], [-8.51, 4.59, 15.93], [-8.46, 1.6, 15.98], [-8.46, 7.57, 15.98], [-6.11, 6.19, 16.43], [-6.11, 2.98, 16.43], [-6.16, 0.0, 16.49], [-7.06, 4.59, 17.39], [-7.06, 1.54, 17.39], [-7.06, 7.64, 17.39], [-7.96, 0.0, 18.28], [-8.01, 2.98, 18.34], [-8.01, 6.19, 18.34], [-5.66, 7.57, 18.79], [-5.66, 1.6, 18.79], [-5.6, 4.59, 18.84], [0.0, 0.0, 19.74], [0.0, 6.13, 19.74], [0.0, 3.05, 19.74], [-8.51, 4.58, 20.63], [-8.47, 1.61, 20.73], [-8.43, 7.58, 20.63], [-6.15, 6.15, 21.11], [-6.06, 2.93, 21.23], [-6.13, 0.06, 21.26], [-7.06, 4.6, 22.07], [-7.08, 1.52, 22.1], [-7.07, 7.63, 22.06], [-8.02, 9.17, 22.96], [-8.1, 3.09, 22.94], [-8.14, 6.26, 23.04], [-5.71, 7.38, 23.38], [-6.14, 1.54, 23.9], [-5.91, 4.41, 23.71], [-9.3, 0.33, 24.6], [-9.16, 6.53, 24.68], [-0.09, 3.36, 24.14], [-8.68, 4.77, 25.34], [-0.01, 2.18, 25.58], [-7.97, 7.85, 25.24], [-3.09, 3.23, 37.9], [-2.15, 1.39, 37.08], [-1.68, 2.77, 35.4], [-0.74, 0.93, 34.54], [-3.09, 3.22, 32.85], [-2.14, 1.39, 32.0], [-1.67, 2.76, 30.3], [-0.73, 0.92, 29.47], [-0.26, 2.3, 27.62], [-2.12, 1.39, 27.14], [-5.91, 4.15, 37.9], [-4.97, 2.31, 37.08], [-4.5, 3.68, 35.4], [-3.56, 1.85, 34.54], [-5.91, 4.14, 32.85], [-4.97, 2.31, 32.0], [-4.49, 3.68, 30.32], [-3.56, 1.85, 29.44], [-3.04, 3.27, 27.76], [-4.99, 2.49, 26.92], [-8.74, 5.06, 37.9], [-7.8, 3.22, 37.08], [-7.33, 4.6, 35.4], [-6.39, 2.77, 34.54], [-8.74, 5.06, 32.85], [-7.79, 3.22, 32.0], [-7.34, 4.6, 30.3], [-6.37, 2.75, 29.49], [-5.94, 4.21, 27.79], [-7.71, 3.2, 27.21], [-4.03, 0.48, 37.9], [-3.09, 7.81, 37.08], [-2.62, 0.01, 35.4], [-1.68, 7.35, 34.54], [-4.03, 0.47, 32.85], [-3.09, 7.81, 32.0], [-2.62, 0.02, 30.28], [-1.66, 7.35, 29.47], [-1.22, 8.75, 27.75], [-3.02, 7.84, 27.15], [-6.85, 1.39, 37.9], [-5.91, 8.73, 37.08], [-5.44, 0.93, 35.4], [-4.5, 8.27, 34.54], [-6.85, 1.39, 32.85], [-5.91, 8.73, 32.0], [-5.43, 0.92, 30.28], [-4.51, 8.27, 29.44], [-3.98, 0.5, 27.52], [-5.96, 8.82, 27.03], [-0.27, 2.31, 37.9], [-8.74, 0.47, 37.08], [-8.27, 1.85, 35.4], [-7.33, 0.01, 34.54], [-0.27, 2.31, 32.85], [-8.73, 0.47, 32.0], [-8.26, 1.84, 30.3], [-7.32, 0.01, 29.45], [-6.89, 1.41, 27.75], [-8.74, 0.42, 27.11], [-2.15, 5.98, 37.9], [-1.21, 4.14, 37.08], [-0.74, 5.52, 35.4], [-9.21, 3.68, 34.54], [-2.15, 5.98, 32.85], [-1.2, 4.14, 32.0], [-0.72, 5.51, 30.3], [-9.21, 3.68, 29.46], [-8.72, 5.0, 27.63], [-1.28, 4.16, 27.13], [-4.97, 6.9, 37.9], [-4.03, 5.06, 37.08], [-3.56, 6.44, 35.4], [-2.62, 4.6, 34.54], [-4.97, 6.89, 32.85], [-4.03, 5.06, 32.0], [-3.56, 6.45, 30.31], [-2.59, 4.59, 29.53], [-2.16, 5.99, 27.75], [-4.0, 5.09, 27.39], [-7.79, 7.82, 37.9], [-6.85, 5.98, 37.08], [-6.39, 7.35, 35.4], [-5.45, 5.52, 34.54], [-7.8, 7.81, 32.85], [-6.85, 5.98, 32.0], [-6.39, 7.36, 30.28], [-5.47, 5.53, 29.53], [-4.96, 6.93, 27.67], [-6.83, 5.93, 27.14], [-1.21, 8.73, 37.9], [-0.27, 6.89, 37.08], [-9.21, 8.27, 35.4], [-8.27, 6.44, 34.54], [-1.21, 8.73, 32.85], [-0.26, 6.89, 32.0], [-9.19, 8.26, 30.28], [-8.27, 6.44, 29.42], [-7.8, 7.8, 27.6], [-0.33, 6.85, 26.89]], "relaxed_positions_A": [[-1.88, 6.27, 6.9], [-1.88, 2.91, 6.9], [-1.57, 9.18, 7.04], [-2.35, 4.59, 7.88], [-2.25, 1.53, 8.01], [-2.25, 7.65, 8.01], [-3.5, 9.17, 8.62], [-3.47, 2.95, 8.86], [-3.47, 6.23, 8.87], [-1.01, 7.59, 9.42], [-1.01, 1.59, 9.42], [-0.96, 4.59, 9.45], [-4.67, 9.17, 10.29], [-4.69, 6.11, 10.33], [-4.69, 3.07, 10.33], [-3.81, 4.59, 11.22], [-3.76, 1.61, 11.26], [-3.77, 7.57, 11.26], [-1.42, 6.2, 11.73], [-1.42, 2.98, 11.73], [-1.46, 0.0, 11.78], [-2.35, 4.59, 12.68], [-2.35, 1.54, 12.68], [-2.35, 7.64, 12.68], [-3.25, 0.0, 13.58], [-3.3, 2.98, 13.63], [-3.3, 6.19, 13.63], [-0.95, 7.57, 14.08], [-0.95, 1.6, 14.08], [-0.9, 4.59, 14.14], [-4.71, 0.0, 15.03], [-4.71, 6.13, 15.03], [-4.71, 3.05, 15.03], [-3.81, 4.59, 15.93], [-3.76, 1.6, 15.98], [-3.76, 7.57, 15.98], [-1.4, 6.19, 16.43], [-1.4, 2.98, 16.43], [-1.46, 0.0, 16.49], [-2.35, 4.59, 17.39], [-2.35, 1.54, 17.39], [-2.35, 7.64, 17.39], [-3.25, 0.0, 18.28], [-3.3, 2.98, 18.34], [-3.3, 6.19, 18.34], [-0.95, 7.57, 18.79], [-0.95, 1.6, 18.79], [-0.9, 4.59, 18.84], [-4.71, 0.0, 19.74], [-4.71, 6.13, 19.74], [-4.71, 3.05, 19.74], [-3.81, 4.57, 20.65], [-3.71, 1.6, 20.62], [-3.72, 7.52, 20.72], [-1.32, 6.23, 21.19], [-1.42, 3.01, 21.14], [-1.39, 9.11, 21.24], [-2.28, 4.63, 21.99], [-2.38, 1.48, 22.08], [-2.33, 7.66, 22.17], [-3.29, 9.12, 22.89], [-3.52, 2.62, 23.15], [-3.3, 6.1, 22.96], [-1.06, 7.7, 23.84], [-0.98, 1.71, 23.4], [-1.15, 4.8, 23.67], [-5.66, 8.62, 24.94], [-4.65, 5.66, 24.22], [-4.66, 2.43, 24.74], [-3.78, 4.19, 25.1], [-4.08, 0.76, 25.3], [-4.82, 6.87, 25.61], [-6.59, 6.27, 6.9], [-6.58, 2.91, 6.9], [-6.28, 9.18, 7.04], [-7.06, 4.59, 7.88], [-6.95, 1.53, 8.01], [-6.95, 7.65, 8.01], [-8.21, 9.17, 8.62], [-8.17, 2.95, 8.86], [-8.17, 6.23, 8.87], [-5.72, 7.59, 9.42], [-5.72, 1.59, 9.42], [-5.67, 4.59, 9.45], [-9.37, 9.17, 10.29], [-9.4, 6.11, 10.33], [-9.4, 3.07, 10.33], [-8.51, 4.59, 11.22], [-8.47, 1.61, 11.26], [-8.47, 7.57, 11.26], [-6.13, 6.2, 11.73], [-6.13, 2.98, 11.73], [-6.17, 0.0, 11.78], [-7.06, 4.59, 12.68], [-7.06, 1.54, 12.68], [-7.06, 7.64, 12.68], [-7.96, 0.0, 13.58], [-8.01, 2.98, 13.63], [-8.01, 6.19, 13.63], [-5.66, 7.57, 14.08], [-5.66, 1.6, 14.08], [-5.6, 4.59, 14.14], [0.0, 0.0, 15.03], [0.0, 6.13, 15.03], [0.0, 3.05, 15.03], [-8.51, 4.59, 15.93], [-8.46, 1.6, 15.98], [-8.46, 7.57, 15.98], [-6.11, 6.19, 16.43], [-6.11, 2.98, 16.43], [-6.16, 0.0, 16.49], [-7.06, 4.59, 17.39], [-7.06, 1.54, 17.39], [-7.06, 7.64, 17.39], [-7.96, 0.0, 18.28], [-8.01, 2.98, 18.34], [-8.01, 6.19, 18.34], [-5.66, 7.57, 18.79], [-5.66, 1.6, 18.79], [-5.6, 4.59, 18.84], [0.0, 0.0, 19.74], [0.0, 6.13, 19.74], [0.0, 3.05, 19.74], [-8.5, 4.58, 20.62], [-8.46, 1.61, 20.71], [-8.42, 7.57, 20.62], [-6.15, 6.15, 21.11], [-6.05, 2.94, 21.22], [-6.13, 0.05, 21.26], [-7.06, 4.59, 22.08], [-7.07, 1.51, 22.09], [-7.08, 7.61, 22.1], [-8.05, 9.18, 22.92], [-8.1, 3.08, 22.93], [-8.14, 6.26, 23.06], [-5.7, 7.38, 23.37], [-6.13, 1.53, 23.88], [-5.91, 4.41, 23.73], [-9.3, 0.35, 24.57], [-9.19, 6.55, 24.72], [-0.07, 3.37, 24.15], [-8.67, 4.79, 25.35], [-0.02, 2.18, 25.57], [-7.97, 7.87, 25.22], [-3.07, 3.24, 37.9], [-2.13, 1.4, 37.08], [-1.66, 2.78, 35.4], [-0.72, 0.95, 34.55], [-3.07, 3.24, 32.85], [-2.13, 1.4, 32.0], [-1.65, 2.77, 30.31], [-0.71, 0.94, 29.48], [-0.24, 2.28, 27.65], [-2.11, 1.37, 27.16], [-5.89, 4.16, 37.9], [-4.95, 2.32, 37.08], [-4.49, 3.7, 35.4], [-3.54, 1.86, 34.55], [-5.89, 4.16, 32.85], [-4.95, 2.32, 32.0], [-4.47, 3.69, 30.32], [-3.55, 1.87, 29.43], [-3.02, 3.28, 27.73], [-4.98, 2.47, 26.92], [-8.72, 5.08, 37.9], [-7.78, 3.24, 37.08], [-7.31, 4.62, 35.4], [-6.37, 2.78, 34.55], [-8.72, 5.07, 32.85], [-7.77, 3.24, 32.0], [-7.31, 4.62, 30.31], [-6.35, 2.77, 29.49], [-5.93, 4.2, 27.78], [-7.7, 3.22, 27.21], [-4.01, 0.49, 37.9], [-3.07, 7.83, 37.08], [-2.6, 0.03, 35.4], [-1.66, 7.37, 34.55], [-4.01, 0.49, 32.85], [-3.07, 7.83, 32.0], [-2.61, 0.03, 30.29], [-1.64, 7.36, 29.47], [-1.22, 8.76, 27.76], [-3.01, 7.86, 27.17], [-6.83, 1.41, 37.9], [-5.89, 8.74, 37.08], [-5.43, 0.95, 35.4], [-4.49, 8.29, 34.55], [-6.84, 1.4, 32.85], [-5.89, 8.74, 32.0], [-5.41, 0.94, 30.28], [-4.49, 8.29, 29.43], [-3.99, 0.51, 27.58], [-5.95, 8.82, 27.03], [-0.25, 2.33, 37.9], [-8.72, 0.49, 37.08], [-8.25, 1.86, 35.4], [-7.31, 0.03, 34.55], [-0.25, 2.32, 32.85], [-8.71, 0.49, 32.0], [-8.24, 1.86, 30.3], [-7.3, 0.02, 29.45], [-6.86, 1.41, 27.74], [-8.72, 0.44, 27.15], [-2.13, 6.0, 37.9], [-1.19, 4.16, 37.08], [-0.72, 5.53, 35.4], [-9.19, 3.7, 34.55], [-2.13, 5.99, 32.85], [-1.19, 4.16, 32.0], [-0.7, 5.53, 30.3], [-9.18, 3.69, 29.46], [-8.7, 5.01, 27.62], [-1.26, 4.16, 27.18], [-4.95, 6.91, 37.9], [-4.01, 5.07, 37.08], [-3.54, 6.45, 35.4], [-2.6, 4.62, 34.55], [-4.95, 6.91, 32.85], [-4.01, 5.07, 32.0], [-3.54, 6.46, 30.32], [-2.57, 4.61, 29.54], [-2.13, 6.0, 27.75], [-3.98, 5.1, 27.41], [-7.78, 7.83, 37.9], [-6.84, 5.99, 37.08], [-6.37, 7.37, 35.4], [-5.43, 5.53, 34.55], [-7.78, 7.83, 32.85], [-6.83, 5.99, 32.0], [-6.37, 7.37, 30.29], [-5.45, 5.54, 29.52], [-4.95, 6.93, 27.68], [-6.82, 5.92, 27.16], [-1.19, 8.75, 37.9], [-0.25, 6.91, 37.08], [-9.19, 8.29, 35.4], [-8.25, 6.45, 34.55], [-1.19, 8.74, 32.85], [-0.24, 6.91, 32.0], [-9.18, 8.28, 30.29], [-8.26, 6.45, 29.42], [-7.77, 7.82, 27.62], [-0.31, 6.84, 26.86]], "largest_force_eV_per_A": 0.048}, "notes_on_the_results": {"known_limit": "Against measurements of liquid metals on crystals with a gap, this method's works of separation did worse than predicting no change. They are those of ideal, clean faces, and can be many times the measured ones, above all on diamond, SiC and nitrides. ", "warnings": ["The joined cell has rearranged, moving an atom of O in MgTa₂O₆ by 1.3 Å, and another search could end elsewhere."]}, "run_times": ["structure search with the learned potential PET-MAD and D3 (244 atoms): 599 s on 16 vCPUs (AMD EPYC).", "r²SCAN+rVV10 potentials and edges of a bulk crystal in our DFT code (18 atoms): 7 s on 16 vCPUs (AMD EPYC).", "HSE06 band edges of a bulk crystal in our DFT code (18 atoms): 15 s on 16 vCPUs (Intel Xeon).", "r²SCAN+rVV10 relaxation of a slab in our DFT code, 3 runs (100 to 244 atoms): 86 to 1,184 s each on 16 vCPUs (Intel Xeon).", "r²SCAN+rVV10 single point of a slab in our DFT code (244 atoms): 689 s on 60 vCPUs (Intel Xeon).", "r²SCAN+rVV10 single point of a slab in our DFT code, 2 runs (100 to 144 atoms): 160 to 382 s each on 16 vCPUs (Intel Xeon)."]}